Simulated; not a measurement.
{"material": "Pm-3m TiTc(110) on Cc Cu₂GeS₃(010)", "family": "metals on semiconductors and insulators", "design": {"substrate": "Cu2GeS3", "film": "TiTc", "fit": 1}, "method": "One abrupt interface between two stoichiometric slabs in vacuum, at 0 K, with the film strained to the substrate. Indices are on the axes of each space group's standard setting. Each crystal was relaxed beforehand in r²SCAN+rVV10 in VASP. The learned potential PET-MAD ranked its faces and endings, and with D3 chose the arrangement, and but for magnetic metals and some other magnets set the film's thinning and inner displacements and each slab's far face, which DFT holds as they are. r²SCAN+rVV10 in our DFT code (PAW, 480 eV, dipole correction) relaxed up to 6 Å on each side of the interface, and the same atoms of each slab alone, for up to three pairs of endings. The values are those of the pair with the highest work of separation less the cost of its two cuts, which is the potential's less what the bare slabs gain in DFT. Band edges are those of the unstrained bulk crystals in HSE06, plus any spin–orbit shift from r²SCAN in VASP, lined up by the atoms' potentials in each slab's middle, and followed to the interface along any field there.", "check_against_measurements": {"summary": "The barriers were compared with published measurements on 249 pairs, whatever face was measured and with a pair's two barriers related by its measured gap, and were 0.45 eV off for electrons and 0.53 for holes (root mean square), with the largest misses on wide gaps. Their differences between two substrates under one metal beat predicting none, though for electrons only narrowly without the gaps of over 5 eV, but those between two metals on one substrate didn't: they were 0.44 eV off against 0.38, though 70% of those measured at 0.2 eV or more had the right sign. The works were compared with those of 62 pairs, mostly from liquid drops on ceramics or glass and then raised by 28% (the median by which the solid metals' calculated surface energies exceed their liquids' measured surface tensions), and were 0.76 J/m² too high on average, most of all on nitrides, SiC and diamond, and their differences were worse than predicting none (1.04 against 0.54 J/m²). The dipole is unchecked. Where two metals' barriers were calculated to differ by 0.65 eV or more, the measured difference was typically a third of that, so a ranking of metals is the calculation's, and may not hold in real contacts. The 25 electron barriers that were calculated at 0.6 eV or less, with 1.5 eV or more for holes, were 0.5 eV too low on average. About a fifth of the library was added after this comparison: most of its magnets, ordered alloys and semimetals, every crystal of over 24 atoms, and those with Pr, Nd or a noble gas. Eleven electron barriers with those metals, seven of them Cr's, were then 0.77 eV off, or 0.43 without Cr on BN, which was 2.2 eV too low. Three more were stopped unfinished.", "properties": {"electron barrier": {"bar": "missed, with an error in a change of substrate of 0.63 eV, against a bar of 0.40 and 1.31 for predicting no change", "least_change_taken_as_resolved": "0.65 eV"}, "hole barrier": {"bar": "missed, with an error in a change of substrate of 0.80 eV, against a bar of 0.40 and 1.71 for predicting no change", "least_change_taken_as_resolved": "0.8 eV"}}, "failed": {"a barrier's change between two metals on one substrate": "an error of 0.44 eV, against a bar of 0.40 and 0.38 for predicting no change", "work of separation": "an error in a change of 1.04 J/m², against a bar of 0.45 and 0.54 for predicting no change"}}, "known_limit": "Against measurements of liquid metals on crystals with a gap, this method's works of separation did worse than predicting no change. They are those of ideal, clean faces, and can be many times the measured ones, above all on diamond, SiC and nitrides. Our DFT code often warns that a k-mesh, which is shifted off Γ, lacks the crystal's symmetry. For 107 bulk crystals with that warning, the HSE06 gaps were within 0.1 eV of VASP's. Its effect on the slabs is untested.", "warnings": ["Nothing tests how far the two crystals would react in time, or whether this interface could be grown. Other faces, endings or oxygen contents can give very different values."], "caution": "Some of these results are doubtful; see the notes after them.", "substrate": {"formula": "Cu2GeS3", "space_group": "Cc", "lattice_lengths_A": [6.401, 11.17, 6.419], "face": "(010)", "cells_in_the_ending": 1, "outer_planes_before_relaxing": "CuGeS₂, Cu₂S₂ at 1.9 Å", "on_the_relaxed_bare_face": "each element's outermost atom lies at a depth of 0.0 Å for S, 0.7 Å for Ge and 0.8 Å for Cu", "hse06_gap_eV": 1.23, "r2scan_rvv10_gap_without_spin_orbit_coupling_eV": 0.46, "spin_orbit_coupling_included": true, "bare_ionisation_energy_eV": 5.76, "bare_electron_affinity_eV": 4.53}, "film": {"formula": "TiTc", "space_group": "Pm-3m", "lattice_lengths_A": [3.088, 3.088, 3.088], "face": "(110)", "cells_in_the_ending": 1, "outer_planes_before_relaxing": "TiTc, TiTc at 2.2 Å", "on_the_relaxed_bare_face": "each element's outermost atom lies at a depth of 0.0 Å for Tc and 0.1 Å for Ti", "note": "The lattice lengths are the unstrained crystal's, and the bare levels the strained film's.", "bare_work_function_eV": 4.67}, "fit": "6 cells of TiTc(110) on 2 of Cu₂GeS₃(010), with [1-12] along [101], in 77.7 Å² and 168 atoms; the film is strained by −1.6% and −2.4% in the plane and +2.4% along its normal", "values": {"electron_barrier_eV": 0.25, "hole_barrier_eV": 0.98, "work_of_separation_J_per_m2": 3.12, "shortest_distance_across_A": 2.3, "interface_dipole_eV": -0.11}, "standard_errors": {}, "definitions": {"electron_barrier_eV": "The substrate's conduction edge less the Fermi level.", "hole_barrier_eV": "The Fermi level less the substrate's valence edge.", "work_of_separation_J_per_m2": "The energy to part the interface into two relaxed slabs, with the film still strained.", "shortest_distance_across_A": "The shortest distance between an atom of the substrate and one of the film.", "interface_dipole_eV": "How far joining raises the film's levels against the substrate's, from where a common vacuum level puts them."}, "search": ["the learned potential PET-MAD, with D3's dispersion, relaxed 32 placings, and has a work of separation of 3.37 J/m² for this one", "Cu₂GeS₃ ends, before relaxing and in one cell of its face, in CuGeS₂, Cu₂S₂ at 1.9 Å", "TiTc ends, before relaxing and in one cell of its face, in TiTc, TiTc at 2.2 Å"], "other_endings": [], "bonding": "shortest distance across 2.30 Å (Tc–S, the film's atom first); contacts within 1.17 times their covalent radii and 0.7 Å of both atoms' shortest: Tc–S 10.3 per nm² at 2.30–2.69 Å, Ti–S 5.2 per nm² at 2.36–2.50 Å, Tc–Ge 5.2 per nm² at 2.42–3.03 Å, Tc–Cu 5.2 per nm² at 2.50–2.99 Å, Ti–Ge 3.9 per nm² at 2.57–2.95 Å, Ti–Cu 5.2 per nm² at 2.67–2.89 Å", "structure": {"cell_A": [[-4.305, 6.067, 0.0], [-8.496, -6.067, 0.0], [0.0, 0.0, 48.0]], "symbols": "S S Cu Ge S Cu Cu S Ge Cu S S S S Cu Ge S Cu Cu S Ge Cu S S S S Cu Ge S Cu Cu S Ge Cu S S S S Cu Ge S Cu Cu S Ge Cu S S S S Cu Ge S Cu Cu S Ge Cu S S S S Cu Ge S Cu Cu S Ge Cu S S S S Cu Ge S Cu Cu S Ge Cu S S S S Cu Ge S Cu Cu S Ge Cu S S Ti Tc Ti Tc Ti Tc Ti Tc Ti Tc Ti Tc Ti Tc Ti Tc Ti Tc Ti Tc Ti Tc Ti Tc Ti Tc Ti Tc Ti Tc Ti Tc Ti Tc Ti Tc Ti Tc Ti Tc Ti Tc Ti Tc Ti Tc Ti Tc Ti Tc Ti Tc Ti Tc Ti Tc Ti Tc Ti Tc Ti Tc Ti Tc Ti Tc Ti Tc Ti Tc Ti Tc", "substrate_atoms": 96, "positions_from_the_learned_potential_A": [[-10.55, -0.78, 7.08], [-8.42, -3.73, 7.17], [-12.37, 0.24, 7.87], [-10.28, -2.81, 7.76], [-3.15, 2.24, 9.13], [-9.63, -0.06, 9.07], [-5.32, 2.99, 9.15], [-7.44, -0.78, 9.22], [-4.22, 5.94, 11.0], [-10.64, -3.03, 11.03], [-10.6, -0.74, 11.03], [-8.49, -3.85, 11.05], [-7.45, -0.81, 12.9], [-3.15, 2.28, 12.92], [-9.6, -0.0, 12.93], [-5.26, 2.92, 12.95], [-8.47, -3.8, 14.74], [-12.77, -0.0, 14.75], [-10.62, -3.04, 14.79], [-10.63, -0.77, 14.8], [-9.51, -0.12, 16.59], [-5.35, 3.03, 16.61], [-7.4, -0.76, 16.62], [-3.2, 2.22, 16.64], [-10.65, -0.81, 18.48], [-8.45, -3.79, 18.5], [-4.3, 6.07, 18.51], [-10.56, -3.15, 18.54], [-3.18, 2.26, 20.32], [-9.57, -0.0, 20.33], [-5.32, 3.03, 20.38], [-7.43, -0.77, 20.38], [-12.71, -0.12, 22.17], [-2.15, 3.03, 22.2], [-10.6, -0.76, 22.2], [-8.5, -3.84, 22.23], [-7.49, -0.82, 24.07], [-3.15, 2.31, 24.1], [-9.57, 0.07, 24.01], [-5.26, 2.91, 24.13], [-8.67, -3.85, 25.75], [-4.43, 5.96, 26.01], [-10.68, -2.8, 25.89], [-10.68, -0.57, 25.85], [-10.57, 0.39, 27.84], [-4.69, 1.92, 27.73], [-7.04, -0.39, 28.02], [-2.57, 2.9, 28.08], [-4.15, -0.78, 7.08], [-6.32, 2.34, 7.17], [-5.97, 0.24, 7.87], [-8.18, 3.26, 7.76], [-9.55, 2.24, 9.13], [-3.23, -0.06, 9.07], [-7.41, -3.08, 9.15], [-5.34, 5.29, 9.22], [-6.32, -0.13, 11.0], [-4.24, -3.03, 11.03], [-4.2, -0.74, 11.03], [-6.39, 2.22, 11.05], [-5.35, 5.26, 12.9], [-9.55, 2.28, 12.92], [-3.2, -0.0, 12.93], [-7.36, -3.15, 12.95], [-6.38, 2.26, 14.74], [-6.37, -0.0, 14.75], [-8.52, 3.03, 14.79], [-4.22, -0.77, 14.8], [-3.11, -0.12, 16.59], [-7.45, -3.03, 16.61], [-5.3, 5.31, 16.62], [-9.6, 2.22, 16.64], [-4.25, -0.81, 18.48], [-6.35, 2.28, 18.5], [-6.4, -0.0, 18.51], [-8.46, 2.92, 18.54], [-9.58, 2.26, 20.32], [-3.17, -0.0, 20.33], [-7.42, -3.04, 20.38], [-5.33, 5.3, 20.38], [-6.31, -0.12, 22.17], [-8.55, 3.03, 22.2], [-4.2, -0.76, 22.2], [-6.4, 2.22, 22.23], [-5.39, 5.23, 24.06], [-9.52, 2.31, 24.08], [-3.17, 0.06, 24.06], [-7.35, -3.16, 24.11], [-6.22, 2.22, 26.02], [-6.37, -0.06, 25.84], [-8.36, 2.95, 25.9], [-4.23, -0.88, 25.81], [-3.89, -0.49, 27.93], [-8.04, -3.65, 27.83], [-5.19, 4.95, 27.99], [-9.21, 2.27, 27.91], [-8.16, -3.7, 40.86], [-1.79, 0.86, 40.92], [-0.37, 0.35, 38.71], [-9.59, -3.19, 38.74], [-8.17, -3.7, 36.51], [-1.79, 0.85, 36.52], [-0.37, 0.34, 34.29], [-9.59, -3.2, 34.31], [-8.14, -3.71, 32.11], [-1.78, 0.84, 32.06], [-0.29, 0.4, 29.82], [-9.61, -3.24, 29.87], [-3.91, -0.67, 40.86], [-6.04, -2.18, 40.92], [-4.61, -2.69, 38.71], [-5.34, -0.16, 38.74], [-3.92, -0.66, 36.51], [-6.04, -2.18, 36.52], [-4.61, -2.68, 34.29], [-5.34, -0.15, 34.29], [-3.93, -0.64, 32.1], [-6.03, -2.16, 32.05], [-4.61, -2.55, 29.9], [-5.45, -0.09, 29.75], [-2.52, 3.38, 40.86], [-4.64, 1.87, 40.92], [-3.22, 1.36, 38.71], [-3.94, 3.89, 38.74], [-2.52, 3.38, 36.51], [-4.64, 1.86, 36.52], [-3.22, 1.35, 34.3], [-3.95, 3.88, 34.29], [-2.52, 3.34, 32.13], [-4.66, 1.88, 32.01], [-3.24, 1.34, 29.89], [-3.95, 3.88, 29.73], [-6.76, 0.35, 40.86], [-8.89, -1.17, 40.92], [-7.46, -1.67, 38.71], [-8.19, 0.85, 38.74], [-6.77, 0.35, 36.51], [-8.89, -1.17, 36.52], [-7.46, -1.67, 34.29], [-8.19, 0.86, 34.28], [-6.79, 0.35, 32.04], [-8.87, -1.18, 32.07], [-7.52, -1.79, 29.86], [-8.26, 0.83, 29.64], [-5.37, 4.39, 40.86], [-7.49, 2.88, 40.92], [-6.07, 2.37, 38.71], [-2.49, -1.17, 38.74], [-5.37, 4.39, 36.51], [-7.49, 2.87, 36.52], [-6.07, 2.37, 34.27], [-2.49, -1.17, 34.29], [-5.37, 4.41, 32.08], [-7.5, 2.89, 32.0], [-6.14, 2.41, 29.87], [-2.43, -1.12, 29.77], [-9.62, 1.36, 40.86], [-11.74, -0.16, 40.92], [-10.32, -0.66, 38.71], [-6.74, -4.2, 38.74], [-9.62, 1.36, 36.51], [-11.74, -0.16, 36.52], [-10.32, -0.67, 34.29], [-6.73, -4.2, 34.29], [-9.6, 1.38, 32.09], [-11.74, -0.16, 32.05], [-10.3, -0.76, 30.08], [-6.67, -4.2, 29.83]], "relaxed_positions_A": [[-10.55, -0.78, 7.08], [-8.42, -3.73, 7.17], [-12.37, 0.24, 7.87], [-10.28, -2.81, 7.76], [-3.15, 2.24, 9.13], [-9.63, -0.06, 9.07], [-5.32, 2.99, 9.15], [-7.44, -0.78, 9.22], [-4.22, 5.94, 11.0], [-10.64, -3.03, 11.03], [-10.6, -0.74, 11.03], [-8.49, -3.85, 11.05], [-7.45, -0.81, 12.9], [-3.15, 2.28, 12.92], [-9.6, -0.0, 12.93], [-5.26, 2.92, 12.95], [-8.47, -3.8, 14.74], [-12.77, -0.0, 14.75], [-10.62, -3.04, 14.79], [-10.63, -0.77, 14.8], [-9.51, -0.12, 16.59], [-5.35, 3.03, 16.61], [-7.4, -0.76, 16.62], [-3.2, 2.22, 16.64], [-10.65, -0.81, 18.48], [-8.45, -3.79, 18.5], [-4.3, 6.07, 18.51], [-10.56, -3.15, 18.54], [-3.18, 2.26, 20.32], [-9.57, -0.0, 20.33], [-5.32, 3.03, 20.38], [-7.43, -0.77, 20.38], [-12.71, -0.12, 22.17], [-2.15, 3.03, 22.2], [-10.6, -0.76, 22.2], [-8.5, -3.84, 22.23], [-7.5, -0.82, 24.06], [-3.14, 2.3, 24.09], [-9.58, 0.07, 24.02], [-5.25, 2.9, 24.13], [-8.69, -3.84, 25.76], [-4.42, 5.96, 26.03], [-10.73, -2.81, 25.9], [-10.67, -0.57, 25.87], [-10.63, 0.44, 27.84], [-4.66, 1.95, 27.74], [-7.06, -0.42, 28.03], [-2.55, 2.92, 28.11], [-4.15, -0.78, 7.08], [-6.32, 2.34, 7.17], [-5.97, 0.24, 7.87], [-8.18, 3.26, 7.76], [-9.55, 2.24, 9.13], [-3.23, -0.06, 9.07], [-7.41, -3.08, 9.15], [-5.34, 5.29, 9.22], [-6.32, -0.13, 11.0], [-4.24, -3.03, 11.03], [-4.2, -0.74, 11.03], [-6.39, 2.22, 11.05], [-5.35, 5.26, 12.9], [-9.55, 2.28, 12.92], [-3.2, -0.0, 12.93], [-7.36, -3.15, 12.95], [-6.38, 2.26, 14.74], [-6.37, -0.0, 14.75], [-8.52, 3.03, 14.79], [-4.22, -0.77, 14.8], [-3.11, -0.12, 16.59], [-7.45, -3.03, 16.61], [-5.3, 5.31, 16.62], [-9.6, 2.22, 16.64], [-4.25, -0.81, 18.48], [-6.35, 2.28, 18.5], [-6.4, -0.0, 18.51], [-8.46, 2.92, 18.54], [-9.58, 2.26, 20.32], [-3.17, -0.0, 20.33], [-7.42, -3.04, 20.38], [-5.33, 5.3, 20.38], [-6.31, -0.12, 22.17], [-8.55, 3.03, 22.2], [-4.2, -0.76, 22.2], [-6.4, 2.22, 22.23], [-5.39, 5.23, 24.07], [-9.52, 2.3, 24.08], [-3.18, 0.05, 24.07], [-7.35, -3.16, 24.12], [-6.2, 2.2, 26.01], [-6.39, -0.09, 25.85], [-8.35, 2.94, 25.91], [-4.23, -0.88, 25.83], [-3.89, -0.47, 27.96], [-8.07, -3.74, 27.85], [-5.18, 4.95, 28.0], [-9.11, 2.25, 27.94], [-8.15, -3.69, 40.91], [-1.78, 0.86, 40.97], [-0.36, 0.35, 38.75], [-9.58, -3.18, 38.78], [-8.16, -3.69, 36.55], [-1.78, 0.86, 36.56], [-0.36, 0.35, 34.34], [-9.58, -3.19, 34.35], [-8.13, -3.71, 32.16], [-1.78, 0.86, 32.09], [-0.3, 0.42, 29.88], [-9.6, -3.24, 29.89], [-3.91, -0.66, 40.91], [-6.03, -2.17, 40.97], [-4.61, -2.68, 38.75], [-5.33, -0.15, 38.78], [-3.91, -0.66, 36.55], [-6.03, -2.18, 36.56], [-4.61, -2.68, 34.33], [-5.34, -0.14, 34.32], [-3.93, -0.63, 32.15], [-6.03, -2.16, 32.07], [-4.62, -2.54, 29.93], [-5.46, -0.1, 29.77], [-2.51, 3.39, 40.91], [-4.63, 1.87, 40.97], [-3.21, 1.37, 38.75], [-3.94, 3.89, 38.78], [-2.51, 3.39, 36.55], [-4.64, 1.87, 36.56], [-3.22, 1.36, 34.35], [-3.94, 3.89, 34.33], [-2.53, 3.35, 32.18], [-4.66, 1.88, 32.04], [-3.24, 1.35, 29.92], [-3.98, 3.89, 29.75], [-6.76, 0.35, 40.91], [-8.88, -1.16, 40.97], [-7.46, -1.67, 38.75], [-8.18, 0.86, 38.78], [-6.76, 0.35, 36.55], [-8.88, -1.16, 36.56], [-7.45, -1.66, 34.34], [-8.18, 0.86, 34.32], [-6.79, 0.34, 32.08], [-8.88, -1.19, 32.11], [-7.52, -1.79, 29.89], [-8.26, 0.81, 29.69], [-5.36, 4.4, 40.91], [-7.48, 2.88, 40.97], [-6.06, 2.38, 38.75], [-2.48, -1.16, 38.78], [-5.36, 4.4, 36.55], [-7.49, 2.88, 36.56], [-6.07, 2.38, 34.31], [-2.49, -1.17, 34.33], [-5.37, 4.43, 32.13], [-7.49, 2.9, 32.04], [-6.13, 2.42, 29.93], [-2.43, -1.09, 29.78], [-9.61, 1.36, 40.91], [-11.73, -0.15, 40.97], [-10.31, -0.66, 38.75], [-6.73, -4.2, 38.78], [-9.61, 1.36, 36.55], [-11.73, -0.15, 36.56], [-10.3, -0.66, 34.35], [-6.73, -4.2, 34.33], [-9.59, 1.37, 32.14], [-11.73, -0.17, 32.08], [-10.29, -0.77, 30.08], [-6.66, -4.19, 29.86]], "largest_force_eV_per_A": 0.041}, "notes_on_the_results": {"warnings": ["The joined cell has rearranged, moving an atom of Cu in Cu₂GeS₃ by 1.3 Å, and another search could end elsewhere.", "The crystals have begun to react or mix, and the values include that. These atoms have lost at least half of their shortest bonds to their own crystal, and are bonded to the other: 1 S of Cu₂GeS₃ (from Ge to Ti), 1 Ge of Cu₂GeS₃ (from S to Tc), 1 Cu of Cu₂GeS₃ (from S to Tc) and 1 S of Cu₂GeS₃ (from Cu to Tc)."]}, "run_times": ["structure search with the learned potential PET-MAD and D3 (168 atoms): 271 s on 16 vCPUs (AMD EPYC).", "r²SCAN+rVV10 potentials and edges of a bulk crystal in our DFT code (12 atoms): 20 s on 16 vCPUs (AMD EPYC).", "HSE06 band edges of a bulk crystal in our DFT code (12 atoms): 51 s on 16 vCPUs (AMD EPYC).", "r²SCAN+rVV10 relaxation of a slab in our DFT code, 3 runs (72 to 168 atoms): 78 to 753 s each on 16 vCPUs (AMD EPYC, Intel Xeon).", "r²SCAN+rVV10 single point of a slab in our DFT code (168 atoms): 294 s on 60 vCPUs (AMD EPYC).", "r²SCAN+rVV10 single point of a slab in our DFT code, 2 runs (72 to 96 atoms): 53 to 93 s each on 16 vCPUs (AMD EPYC)."]}